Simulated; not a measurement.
{"film": "amorphous InGaZnO₄ of low density (4.75 g/cm³)", "defect": "one H in an oxygen vacancy", "series": "Single H atoms in oxygen vacancies in amorphous InGaZnO₄ of low density (4.75 g/cm³), from site to site", "method": "Plane-wave PAW DFT in our DFT code, at the one k-point (¼, ¼, ¼) and at the film's own fixed lattice. r²SCAN found the structures, with the middle of a smooth cutoff at 330 eV in the searches and then at 540 eV. HSE06, DD-PBE0 and HISS are single points at those structures, at 510 eV. DD-PBE0 has 1/ε∞ = 0.337 of exact exchange, by the film's calculated ε∞, and HISS is a double range-separated hybrid. An even number of electrons was relaxed without spin, and then tested for a lower magnetic state in r²SCAN, but in the hybrids only at saddles with a narrow gap. \"HSE06, relaxed\" is no single point, but has each structure converged again in HSE06. At each charge DFT relaxed starting structures about the site, and for a full shell that stayed there a learned potential proposed more. The lowest form at the site was taken, which needn't be the lowest in the cell. Where hops were searched, it then settled, step by step, into any lower minimum that it reaches with its electrons kept, either over less than 0.2 eV or, if that minimum is no hop away, by a way no higher than its lowest hop. Values are for the settled form unless they say otherwise. Only forms with the H on metal were searched, and a hydroxyl beside trapped electrons may lie lower. Further electrons count as the defect's if a metal within 4.2 Å of the H has a good share of them, so their trap may be a new bond beside it. Some starts at −1 moved metals or an O by 1 to 3 Å to make room for one, and how fast such a form arises is unknown. The learned potential followed up only the first round of those starts, and only where that gave a new or lower form. A hop moves an O or H by over 1.5 Å to another site, or changes what an H is bonded to. It keeps any trapped electrons at every minimum and saddle on its way, and in r²SCAN has a barrier back of at least 0.15 eV. Its barrier is r²SCAN's highest saddle over the start, with no zero-point energy or correction for images. Where it has several, those within 0.1 eV of that one were tested too, and some lower ones, as where its prefactor is large. Its rate adds the waiting time over any of them that lengthens the wait by a quarter or more in some method. An untested one may still be the slowest. A rate is along that one way, and counts no time in any minimum but the start. A hop's end may fall further. A single hop may be undone, so these aren't the activation energies of diffusion. Climbing-image nudged elastic bands (NEBs) ran towards the likeliest neighbouring minima. A saddle was sought at each hump, and any that converged was relaxed down both sides, until saddles, or NEBs with no hump, joined the two ends, or a few rounds had run. The lowest hops found are given, with each sort of end in turn. Rates are from harmonic transition-state theory with quantum modes and no thermal expansion, times Skodje and Truhlar's tunnelling factor for a parabolic barrier. A prefactor is one saddle's rate divided by exp(−barrier/kT), so it includes the zero-point energy, which the barrier leaves out. Every method's rate has r²SCAN's prefactor, in which any other mode within 15 cm⁻¹ of zero counts as 15. The modes are the whole cell's, at the lower cutoff. Structures and charges are r²SCAN's. In, Ga and Zn count as bonded to O within 2.65, 2.35 and 2.5 Å, and to H within 2.45, 2.2 and 2.25. A bond to O is broken or made if it passes that by 0.15 Å on both sides. Coordinates are in Å from the O, the vacant site, the H or the middle of two H.", "film's_making": "The film is modelled by 8 cubic, periodic and stoichiometric cells of 168 atoms, with no surface and no hydrogen of their own. A learned potential cooled each from a melt, at 10 K/ps from 1,900 to 700 K, in a swollen box that it then released, which left it less dense, with wider voids. r²SCAN relaxed the cells to zero pressure, though a cube keeps a shear stress of about 1 GPa, and aged them: it put a vacancy (neutral, and +2) or a proton at each O, or a hydride beside each metal atom, relaxed, undid that and relaxed again, and kept any form that was over 0.04 eV lower with no O–O or metal–metal bond. A wider search can still find lower ones. A sputtered or ALD film isn't made so, and its structure may differ.", "known_errors": "At 34 sites r²SCAN's search was repeated with twice the effort and another seed. Of their 50 lowest barriers, 37 stayed within 0.05 eV. The rest moved by a median of 24%, and three several-fold, mostly as the defect began in another form. At the full cutoff and with opposite finite differences, 12 hops' r²SCAN prefactors moved by 0.08 of a decade (root mean square; 20%), but the harmonic approximation itself wasn't tested. Converged again in cells eight times as large, in r²SCAN at the lower cutoff, 61 barriers moved by 0.10 eV (root mean square; 12% of their mean), and most where the defect rearranges the film widely. Nine more had saddles whose filled level lay over r²SCAN's conduction edge or within 0.3 eV of it, and at least four of those ionised. Even with their electrons kept at the defect, the nine fell by 25% on average (17% in HSE06 at those structures), and two by over 75%. At the same structures, 31 r²SCAN barriers differed in VASP by 0.05 eV (root mean square; 6%). Against the RPA at the same structures, 36 barriers of defects with H were on average 12% lower in r²SCAN, and 7 to 8% in HSE06 and DD-PBE0, while HISS's scattered by 12%. For 24 of bare vacancies, the root mean square difference was 5% in HSE06 and DD-PBE0, 10% in r²SCAN and 14% in HISS.", "lab_check": "We found no measured barrier or rate that is known to be this defect's, so these values are unchecked. Models of films' anneals and transistors' drift that were built on like calculations have missed their tests against measurements.", "cell": {"atoms": "In24 Ga24 Zn24 O96", "side_Å": 13.65, "film's_density_g/cm³": 4.75}, "site": "cell 3, site 119 (InZn3), an O that was chosen at random, apart from its cell's others", "charges": [{"charge": "+1", "start": {"vacant_O_site_in_the_perfect_film": {"its_metals_(and_how_many_O_each_has)": "Zn at 1.95 Å (4 O), Zn at 2.00 Å (4 O), Zn at 2.05 Å (4 O), In at 2.06 Å (6 O)", "Bader_charge_e": -1.29, "electron's_potential_energy_over_the_mean_at_O_eV": 0.25}, "hydrogen_is": "H on metal", "hydrogen": [{"nearest_O_Å": 2.716, "its_metals": "Zn at 1.78 Å (3 O), In at 1.97 Å (5 O), Zn at 1.97 Å (3 O)", "Bader_charge_e": -0.47}]}, "search": "36 relaxations at neighbouring places, 23 NEBs and 24 saddles", "hops": [{"hop": "from H on metal to a hydroxyl", "saddles_on_the_way": 1, "H_moves_Å": [2.1], "film's_change": {"furthest_move": "In by 0.38 Å"}, "saddle": {"its_unstable_mode_moves_most": "H", "hydrogen": [{"nearest_O_Å": 1.445, "next_O_Å": 2.85, "between_those_O_Å": 3.28, "nearest_O's_metals": "Zn at 1.93 Å (4 O), Ga at 1.99 Å (4 O), In at 2.12 Å (5 O)", "its_metals": "In at 1.94 Å (4 O)", "Bader_charge_e": -0.01}], "atoms_within_3.5_Å_of_the_moving_H_xyz": "H 0.00 0.00 0.00; O -0.69 -1.11 0.62; In 1.86 -0.43 -0.33; Zn 0.21 -1.05 2.32; Zn -0.22 2.37 1.12; Zn 1.02 2.15 -1.45; Ga -0.40 -2.71 -0.53; O -2.02 1.88 0.68; O 2.09 -0.62 1.88; O 1.26 -2.38 -1.19; In -2.79 -1.40 0.60; O 2.11 -0.12 -2.59; O -2.02 -2.31 -1.32", "imaginary_wavenumber_cm⁻¹": 1298}, "end": {"hydrogen_is": "a hydroxyl", "hydrogen": [{"nearest_O_Å": 0.978, "next_O_Å": 2.39, "between_those_O_Å": 3.13, "nearest_O's_metals": "Zn at 1.99 Å (4 O), Ga at 2.09 Å (4 O), In at 2.19 Å (5 O)", "Bader_charge_e": 0.58}], "trapped_electrons": {"of_the_highest_filled_level": "In with 4 O has 18% (and gains 0.71 e), Zn with 3 O has 13% (and gains 0.32 e)", "closest_of_those_metals": "In–Zn at 2.71 Å, against 3.46 in the perfect film"}}, "end_over_the_start_eV": {"r²SCAN": 0.49, "HSE06": 0.4, "DD-PBE0": 0.47, "HISS": 0.54, "HSE06, relaxed": 0.4}, "barrier_eV": {"r²SCAN": 1.35, "HSE06": 1.36, "DD-PBE0": 1.46, "HISS": 1.57, "HSE06, relaxed": 1.37}, "barrier's_range_across_methods": {"eV": 0.21, "percent_of_their_mean": 15}, "zero-point_change_eV": -0.07, "rates": {"100 °C": {"prefactor_THz": 1400.0, "log10_of_the_rate_per_second": {"r²SCAN": -3.1, "HSE06": -3.2, "DD-PBE0": -4.6, "HISS": -6.0, "HSE06, relaxed": -3.3}, "range_in_decades": 2.9, "H's_rate_over_D's": 3.8}, "250 °C": {"prefactor_THz": 480.0, "log10_of_the_rate_per_second": {"r²SCAN": 1.6, "HSE06": 1.6, "DD-PBE0": 0.6, "HISS": -0.4, "HSE06, relaxed": 1.5}, "range_in_decades": 2.0, "H's_rate_over_D's": 2.1}, "400 °C": {"prefactor_THz": 330.0, "log10_of_the_rate_per_second": {"r²SCAN": 4.4, "HSE06": 4.3, "DD-PBE0": 3.6, "HISS": 2.8, "HSE06, relaxed": 4.3}, "range_in_decades": 1.6, "H's_rate_over_D's": 1.8}}}, {"hop": "from H on metal to a hydroxyl", "saddles_on_the_way": 1, "H_moves_Å": [2.51], "film's_change": {"furthest_move": "O by 0.93 Å", "move_over_0.5_Å": "2 O", "bonds_broken": "2 In–O", "bonds_made": "1 Zn–O"}, "saddle": {"its_unstable_mode_moves_most": "H", "hydrogen": [{"nearest_O_Å": 1.517, "its_metals": "Zn at 1.80 Å (3 O), In at 1.87 Å (4 O)", "Bader_charge_e": -0.12}], "atoms_within_3.5_Å_of_the_moving_H_xyz": "H 0.00 0.00 0.00; O 0.76 -0.43 -1.24; Zn -0.41 1.74 0.23; In 0.28 -0.96 1.58; Zn -0.87 -0.13 -2.28; O -0.96 1.67 -1.61; In 2.52 0.45 -0.57; O 1.46 2.16 0.45; O 2.38 -0.87 1.09; O -0.12 -2.76 0.35; Zn 0.49 -2.39 -1.47; O -1.88 -1.66 2.24", "imaginary_wavenumber_cm⁻¹": 1080}, "end": {"hydrogen_is": "a hydroxyl", "hydrogen": [{"nearest_O_Å": 0.978, "next_O_Å": 2.42, "between_those_O_Å": 2.71, "nearest_O's_metals": "Zn at 2.08 Å (4 O), Zn at 2.09 Å (4 O), In at 2.16 Å (5 O)", "Bader_charge_e": 0.48}], "trapped_electrons": {"of_the_highest_filled_level": "In with 4 O has 21% (and gains 0.75 e), Zn with 3 O has 15% (and gains 0.35 e)", "closest_of_those_metals": "In–Zn at 2.76 Å, against 3.46 in the perfect film"}}, "end_over_the_start_eV": {"r²SCAN": 0.51, "HSE06": 0.42, "DD-PBE0": 0.45, "HISS": 0.5, "HSE06, relaxed": 0.42}, "barrier_eV": {"r²SCAN": 1.5, "HSE06": 1.57, "DD-PBE0": 1.65, "HISS": 1.71, "HSE06, relaxed": 1.57}, "barrier's_range_across_methods": {"eV": 0.2, "percent_of_their_mean": 13}, "zero-point_change_eV": -0.03, "rates": {"100 °C": {"prefactor_THz": 320.0, "log10_of_the_rate_per_second": {"r²SCAN": -5.8, "HSE06": -6.6, "DD-PBE0": -7.8, "HISS": -8.5, "HSE06, relaxed": -6.7}, "range_in_decades": 2.8, "H's_rate_over_D's": 2.3}, "250 °C": {"prefactor_THz": 200.0, "log10_of_the_rate_per_second": {"r²SCAN": -0.2, "HSE06": -0.8, "DD-PBE0": -1.6, "HISS": -2.1, "HSE06, relaxed": -0.8}, "range_in_decades": 2.0, "H's_rate_over_D's": 1.7}, "400 °C": {"prefactor_THz": 170.0, "log10_of_the_rate_per_second": {"r²SCAN": 3.0, "HSE06": 2.5, "DD-PBE0": 1.9, "HISS": 1.4, "HSE06, relaxed": 2.5}, "range_in_decades": 1.5, "H's_rate_over_D's": 1.6}}}, {"hop": "H moves among the metals", "saddles_on_the_way": 1, "H_moves_Å": [3.53], "film's_change": {"furthest_move": "Zn by 0.44 Å"}, "saddle": {"its_unstable_mode_moves_most": "H", "hydrogen": [{"nearest_O_Å": 2.436, "its_metals": "Zn at 1.67 Å (3 O), Zn at 1.95 Å (3 O)", "Bader_charge_e": -0.44}], "atoms_within_3.5_Å_of_the_moving_H_xyz": "H 0.00 0.00 0.00; Zn 1.61 -0.38 -0.18; Zn -1.86 -0.40 0.43; O -0.98 -0.81 2.08; O 1.15 -0.66 -2.09; Zn -0.64 -0.37 -2.40; O -2.04 0.52 -1.42; O -0.48 2.12 1.42; Ga -0.35 0.79 2.74; In 1.01 2.71 0.02; O 2.30 -1.34 1.32; O 2.58 1.40 -0.71; Zn 0.63 -2.00 2.24; O 0.35 2.74 -2.06", "imaginary_wavenumber_cm⁻¹": 173}, "end": {"hydrogen_is": "H on metal", "hydrogen": [{"nearest_O_Å": 2.374, "its_metals": "Zn at 1.69 Å (3 O), In at 1.87 Å (5 O)", "Bader_charge_e": -0.44}]}, "end_over_the_start_eV": {"r²SCAN": 1.14, "HSE06": 1.16, "DD-PBE0": 1.21, "HISS": 1.27, "HSE06, relaxed": 1.15}, "barrier_eV": {"r²SCAN": 1.52, "HSE06": 1.54, "DD-PBE0": 1.58, "HISS": 1.65, "HSE06, relaxed": 1.54}, "barrier's_range_across_methods": {"eV": 0.14, "percent_of_their_mean": 9}, "zero-point_change_eV": -0.03, "rates": {"100 °C": {"prefactor_THz": 75.0, "log10_of_the_rate_per_second": {"r²SCAN": -6.6, "HSE06": -6.9, "DD-PBE0": -7.5, "HISS": -8.5, "HSE06, relaxed": -6.9}, "range_in_decades": 1.8, "H's_rate_over_D's": 1.2}, "250 °C": {"prefactor_THz": 71.0, "log10_of_the_rate_per_second": {"r²SCAN": -0.8, "HSE06": -1.0, "DD-PBE0": -1.4, "HISS": -2.1, "HSE06, relaxed": -1.0}, "range_in_decades": 1.3, "H's_rate_over_D's": 1.2}, "400 °C": {"prefactor_THz": 70.0, "log10_of_the_rate_per_second": {"r²SCAN": 2.5, "HSE06": 2.3, "DD-PBE0": 2.0, "HISS": 1.5, "HSE06, relaxed": 2.3}, "range_in_decades": 1.0, "H's_rate_over_D's": 1.2}}}]}], "note_on_the_runs": "A run of rough relaxations has up to four, with the time of all and the steps of the longest.", "run_times": ["rough r²SCAN relaxations of a search, in our DFT code, 9 runs (168 atoms): 444 to 671 s each on 8 vCPUs (AMD EPYC).", "rough r²SCAN bands, with their saddles and descents, in our DFT code, 23 runs (168 atoms): 150 to 1,689 s each on 8 vCPUs (AMD EPYC).", "r²SCAN saddle search and single point, in our DFT code, 3 runs (168 atoms): 339 to 427 s each on 8 vCPUs (AMD EPYC, Intel Xeon).", "single points in HSE06, DD-PBE0, HISS, with the search for lower states, in our DFT code, 6 runs (168 atoms): 40 to 52 s each on one H200.", "HSE06 saddle search and single point, in our DFT code, 3 runs (168 atoms): 31 to 35 s each on one H200.", "r²SCAN relaxation and single point, in our DFT code, 3 runs (168 atoms): 304 to 320 s each on 8 vCPUs (AMD EPYC).", "HSE06 relaxation and single point, in our DFT code, 3 runs (168 atoms): 22 to 25 s each on one H200.", "the whole cell's rough r²SCAN force constants, by finite differences, in our DFT code, 4 runs (168 atoms): 197 to 218 s each on one H200."]}